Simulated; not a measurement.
{"formula": "Cs2PdPoO6", "space_group": "P-3m1", "property": "Bader charges", "method": {"name": "r²SCAN, with Bader's analysis of the density", "program": "our DFT code", "known_error": "In our tests on over 100 crystals, our DFT code's and VASP's mean charges of an element differed by 0.01 e in the median, and by about 0.3 e at most, in perchlorates, where our DFT code's match a calculation with all the electrons."}, "notes": ["A Bader charge is not an oxidation state: in a salt it's usually smaller, and in an alloy it also counts how the atoms share the space.", "Our own script averages the atoms' charges, and gives any maximum of the density on a bond between two like atoms of a non-metal or metalloid to those atoms.", "The values leave out spin–orbit coupling.", "The remaining notes are on the crystal's structure and ground state.", "Nearly all the compounds of Po from which the hull is built are copies of like elements' compounds, so a missing competing phase is likelier than usual.", "In our tests on compounds of Rh, Ir, Pd, Pt or Au with oxygen or a halogen, the gap in r²SCAN was typically 30 to 50% narrower than HSE06's, which may itself be too wide."], "structure": {"cell": {"a": 6.496, "c": 5.538}, "sites": [["Cs", "2d", "1/3", "2/3", 0.1708], ["Pd", "1a", 0, 0, 0], ["Po", "1b", 0, 0, 0.5], ["O", "6i", 0.1345, 0.8655, 0.7578]], "relaxed_in": "r²SCAN", "starting_structure": "a guess, made by putting other elements into another crystal's structure, with its cell estimated from like compounds, by learned potentials and a fit to DFT's volumes"}, "values": {"mean_charges_e": {"Cs": 0.9, "Pd": 1.41, "Po": 2.79, "O": -1.0}, "mean_basin_volumes_Å3": {"Cs": 36.3, "Pd": 11.4, "Po": 13.5, "O": 17.0}}, "ground_state": {"method": "r²SCAN", "program": "our DFT code", "energy_above_hull_meV_per_atom": 3, "magnetic_order": "none"}, "run_times": {"this_property": ["Our DFT code, r²SCAN single point with Bader charges (10 atoms, 243 k-points): 25 s on 4 vCPUs (Intel Xeon)."]}}